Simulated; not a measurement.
{"series": "O replaced by 2 Br, on bare α-Al₂O₃(0001)", "what_changes": "the coverage", "about": "These values are gathered from the members' own records, and the series may have further members that aren't given here. A pair of members is compared in the methods that have both. The methods disagree on it if two put it in opposite orders, each by more than any stated margin, and it's otherwise too close to tell if one is within that margin. Signs are counted likewise. A percentage is null where the mean size is within the margin. Agreement between methods doesn't show that they're right.", "quantities": [{"quantity": "the mean energy of O(surface) + 2 HBr(g) → 2 Br(surface) + H₂O(g), in eV", "methods_and_checks": ["r²SCAN+rVV10, on the lowest structures that a search on learned potentials and DFT's relaxations found. A mean or a change counts from the starting surface. RPBE, rev-vdW-DF2 and HSE06 are single points on the r²SCAN+rVV10 structures and lattice, and of those only rev-vdW-DF2 has dispersion. The cell keeps the untreated lattice, so a modified layer can be strained. Energies have no zero-point, thermal or spin–orbit terms, and none is a barrier. These values haven't been checked against measurements."], "members": [{"member": "0.7 per nm², or 1/7 for each (1×1) cell of the unreconstructed face", "note": "Back bonds broken in the cell, besides those of the atoms that were exchanged: 0. Added atoms that lie beneath a neighbour: 0. Atoms other than H, N, O, S and halogens that lie over 1.2 Å from the starting places that they best match: 1 Al (up to 1.5 Å). New bonds among the surface's own atoms: 1 Al–O.", "r²SCAN+rVV10": -1.66, "RPBE": -1.95, "rev-vdW-DF2": -1.67, "HSE06": -1.65}, {"member": "2.9 per nm², or 4/7 for each (1×1) cell of the unreconstructed face", "note": "Back bonds broken in the cell, besides those of the atoms that were exchanged: 5. Added atoms that lie beneath a neighbour: 0. Atoms other than H, N, O, S and halogens that lie over 1.2 Å from the starting places that they best match: 5 Al (up to 3.6 Å; 1 lifted by over 1.5 Å, and at most 2.1). New bonds among the surface's own atoms: 8 Al–O.", "r²SCAN+rVV10": -1.66, "RPBE": -1.6, "rev-vdW-DF2": -1.6, "HSE06": -1.55}, {"member": "5.1 per nm², or 1 for each (1×1) cell of the unreconstructed face", "note": "Back bonds broken in the cell, besides those of the atoms that were exchanged: 4. Added atoms that lie beneath a neighbour: 1. Atoms other than H, N, O, S and halogens that lie over 1.2 Å from the starting places that they best match: 5 Al (up to 7.1 Å; 1 lifted by over 1.5 Å, and at most 6.1). New bonds among the surface's own atoms: 6 Al–O.", "r²SCAN+rVV10": -0.79, "RPBE": -0.59, "rev-vdW-DF2": -0.75, "HSE06": -0.64}], "agreement": {"margin": 0.03, "all methods": {"on_each_member's_sign": {"agree": 3, "disagree": 0}, "on_each_pair's_order": {"agree": 2, "disagree": 0, "too_close_to_tell": 1}}, "RPBE against r²SCAN+rVV10": {"on_each_member's_sign": {"agree": 3, "disagree": 0}, "on_each_pair's_order": {"agree": 2, "disagree": 0, "too_close_to_tell": 1}, "mean_difference": -0.01, "mean_absolute_difference_as_percent_of_the_mean_size": 13.4, "mean_absolute_difference_in_changes_between_members_as_percent_of_their_mean_size": 56.3}, "rev-vdW-DF2 against r²SCAN+rVV10": {"on_each_member's_sign": {"agree": 3, "disagree": 0}, "on_each_pair's_order": {"agree": 2, "disagree": 0, "too_close_to_tell": 1}, "mean_difference": 0.03, "mean_absolute_difference_as_percent_of_the_mean_size": 2.7, "mean_absolute_difference_in_changes_between_members_as_percent_of_their_mean_size": 8.0}, "HSE06 against r²SCAN+rVV10": {"on_each_member's_sign": {"agree": 3, "disagree": 0}, "on_each_pair's_order": {"agree": 2, "disagree": 0, "too_close_to_tell": 1}, "mean_difference": 0.09, "mean_absolute_difference_as_percent_of_the_mean_size": 6.6, "mean_absolute_difference_in_changes_between_members_as_percent_of_their_mean_size": 16.1}}}, {"quantity": "the rise of the vacuum level over the slab's inside, in eV", "methods_and_checks": ["r²SCAN+rVV10, on the lowest structures that a search on learned potentials and DFT's relaxations found. A mean or a change counts from the starting surface. RPBE, rev-vdW-DF2 and HSE06 are single points on the r²SCAN+rVV10 structures and lattice, and of those only rev-vdW-DF2 has dispersion. The cell keeps the untreated lattice, so a modified layer can be strained. Energies have no zero-point, thermal or spin–orbit terms, and none is a barrier. These values haven't been checked against measurements. A rebuilt layer's shift of levels depends on the structure that its search ended in, which all the methods share. In 76 such layers a second search moved it by a mean 22% (0.24 eV) in r²SCAN+rVV10, and by up to 2 eV, with a change of sign. It moved 78 plain overlayers' shifts by a mean 4%, and seven of those by 0.05 to 0.5 eV."], "members": [{"member": "0.7 per nm², or 1/7 for each (1×1) cell of the unreconstructed face", "r²SCAN+rVV10": 1.27, "RPBE": 1.26, "rev-vdW-DF2": 1.21, "HSE06": 1.3}, {"member": "2.9 per nm², or 4/7 for each (1×1) cell of the unreconstructed face", "r²SCAN+rVV10": 2.44, "RPBE": 2.36, "rev-vdW-DF2": 2.24, "HSE06": 2.49}, {"member": "5.1 per nm², or 1 for each (1×1) cell of the unreconstructed face", "r²SCAN+rVV10": 3.77, "RPBE": 3.66, "rev-vdW-DF2": 3.51, "HSE06": 3.84}], "agreement": {"margin": 0.03, "all methods": {"on_each_member's_sign": {"agree": 3, "disagree": 0}, "on_each_pair's_order": {"agree": 3, "disagree": 0}}, "RPBE against r²SCAN+rVV10": {"on_each_member's_sign": {"agree": 3, "disagree": 0}, "on_each_pair's_order": {"agree": 3, "disagree": 0}, "mean_difference": -0.0667, "mean_absolute_difference_as_percent_of_the_mean_size": 2.7, "mean_absolute_difference_in_changes_between_members_as_percent_of_their_mean_size": 4.0}, "rev-vdW-DF2 against r²SCAN+rVV10": {"on_each_member's_sign": {"agree": 3, "disagree": 0}, "on_each_pair's_order": {"agree": 3, "disagree": 0}, "mean_difference": -0.173, "mean_absolute_difference_as_percent_of_the_mean_size": 7.0, "mean_absolute_difference_in_changes_between_members_as_percent_of_their_mean_size": 8.0}, "HSE06 against r²SCAN+rVV10": {"on_each_member's_sign": {"agree": 3, "disagree": 0}, "on_each_pair's_order": {"agree": 3, "disagree": 0}, "mean_difference": 0.05, "mean_absolute_difference_as_percent_of_the_mean_size": 2.0, "mean_absolute_difference_in_changes_between_members_as_percent_of_their_mean_size": 1.6}}}, {"quantity": "the energy to take off AlBr₃(g), in eV", "methods_and_checks": ["r²SCAN+rVV10. Each value is one local removal from the lowest structure that a search found, with ligands from within 5 Å. What stays behind was only relaxed, so a value is an upper bound, and can jump by several eV between members with the atom that was within reach and how well its hole heals. All the methods share those structures, so their agreement doesn't make such a jump a trend in etching. None has been checked against a measurement. RPBE, rev-vdW-DF2 and HSE06 are single points on the r²SCAN+rVV10 structures and lattice, and of those only rev-vdW-DF2 has dispersion. The cell keeps the untreated lattice, so a modified layer can be strained. Energies have no zero-point, thermal or spin–orbit terms, and none is a barrier."], "members": [{"member": "2.9 per nm², or 4/7 for each (1×1) cell of the unreconstructed face", "note": "Bonds cut: 2 Al–O and 2 Al–Br. It had 2 of its 3 ligands, and took 1 from other atoms.", "r²SCAN+rVV10": 5.46, "RPBE": 3.6, "rev-vdW-DF2": 5.08, "HSE06": 4.43}, {"member": "5.1 per nm², or 1 for each (1×1) cell of the unreconstructed face", "note": "Bonds cut: 1 Al–Br. It had 3 of its 3 ligands already.", "r²SCAN+rVV10": 0.78, "RPBE": -0.02, "rev-vdW-DF2": 0.67, "HSE06": 0.31}], "agreement": {"margin": 0.03, "all methods": {"on_each_member's_sign": {"agree": 1, "disagree": 0, "too_close_to_tell": 1}, "on_each_pair's_order": {"agree": 1, "disagree": 0}}, "RPBE against r²SCAN+rVV10": {"on_each_member's_sign": {"agree": 1, "disagree": 0, "too_close_to_tell": 1}, "on_each_pair's_order": {"agree": 1, "disagree": 0}, "mean_difference": -1.33, "mean_absolute_difference_as_percent_of_the_mean_size": 42.6, "mean_absolute_difference_in_changes_between_members_as_percent_of_their_mean_size": 22.6}, "rev-vdW-DF2 against r²SCAN+rVV10": {"on_each_member's_sign": {"agree": 2, "disagree": 0}, "on_each_pair's_order": {"agree": 1, "disagree": 0}, "mean_difference": -0.245, "mean_absolute_difference_as_percent_of_the_mean_size": 7.9, "mean_absolute_difference_in_changes_between_members_as_percent_of_their_mean_size": 5.8}, "HSE06 against r²SCAN+rVV10": {"on_each_member's_sign": {"agree": 2, "disagree": 0}, "on_each_pair's_order": {"agree": 1, "disagree": 0}, "mean_difference": -0.75, "mean_absolute_difference_as_percent_of_the_mean_size": 24.0, "mean_absolute_difference_in_changes_between_members_as_percent_of_their_mean_size": 12.0}}}]}